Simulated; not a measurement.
{"material": "amorphous Ta₄₀Si₃₆Sc₂₄ oxide", "family": "silicate, aluminate and oxynitride glasses", "design": {"Al": 0, "Mg": 0, "Sr": 0, "La": 0, "Y": 0, "Sc": 24, "Ta": 40, "Ti": 0, "nitrogen": 0}, "nominal_atomic_percent": {"Ta": 12.99, "Si": 11.69, "Sc": 7.79, "O": 67.53}, "method": "One small cell of this glass, which a learned potential quenched from the melt. r²SCAN in the DFT code relaxed the atoms without spin, in a cell whose volume the potential had set, and HSE06 was run on the result. A gap lies between a cell's highest filled and lowest empty levels at Γ, so tail and defect states count. The formation energy is from the elements' crystals and O₂ and N₂ molecules, with no correction. The quench is many orders of magnitude faster than any real melt's, and the glass has no hydrogen or pores, so a deposited film may be denser or lighter. This composition may crystallise or unmix when it is really melted.", "check_against_measurements": "None of these values has been checked against measurements.", "atoms_in_the_cell": {"O": 52, "Sc": 6, "Si": 9, "Ta": 10}, "shows_crystalline_order": false, "formation_energy_ev_per_atom": -3.093, "r2scan_gap_ev": 4.008, "hse06_gap_ev": 5.129, "relaxation": {"converged": true, "steps": 14, "energy_change_ev": -0.332, "largest_force_left_ev_per_angstrom": 0.034}, "structure_from_the_learned_potential": {"cubic_cell_side_angstrom": 10.334, "positions_angstrom": {"O": [[9.833, 6.147, 5.418], [4.388, 8.67, 2.015], [0.6, 9.678, 6.321], [1.842, 5.418, 9.985], [7.378, 0.707, 10.199], [2.292, 2.501, 1.237], [6.258, 2.939, 0.059], [4.751, 5.287, 6.133], [2.312, 0.083, 1.245], [7.858, 2.162, 2.29], [8.052, 7.832, 0.234], [5.225, 7.029, 4.306], [10.259, 6.985, 10.269], [5.41, 9.619, 4.734], [2.757, 10.03, 9.06], [8.977, 2.999, 9.344], [10.028, 3.798, 3.546], [8.574, 0.554, 5.068], [0.011, 1.251, 1.927], [2.265, 7.855, 0.579], [6.374, 2.305, 4.889], [3.774, 2.712, 4.882], [1.846, 1.27, 3.761], [7.87, 5.246, 0.609], [8.33, 0.523, 7.608], [5.013, 2.003, 2.617], [9.937, 9.634, 9.768], [3.838, 2.387, 8.781], [6.543, 7.238, 7.099], [6.723, 9.998, 2.383], [8.265, 8.21, 5.455], [8.406, 5.203, 7.941], [4.11, 8.5, 6.876], [1.08, 4.696, 7.547], [6.73, 2.881, 7.797], [5.669, 0.485, 7.052], [1.869, 5.264, 4.673], [9.2, 6.484, 2.577], [3.295, 5.673, 7.88], [9.021, 2.87, 6.159], [7.225, 5.46, 5.243], [9.005, 8.026, 7.955], [5.342, 4.427, 3.699], [6.783, 7.136, 2.275], [5.884, 5.346, 8.934], [4.695, 0.505, 0.183], [1.43, 7.37, 8.045], [1.672, 2.488, 6.221], [4.598, 7.841, 9.442], [0.954, 1.799, 9.14], [1.326, 6.012, 2.165], [3.229, 0.286, 5.887]], "Sc": [[5.699, 1.487, 8.911], [9.305, 1.977, 3.603], [9.415, 1.128, 10.263], [2.151, 9.047, 7.398], [0.034, 3.049, 7.676], [2.778, 4.425, 6.123]], "Si": [[4.713, 9.849, 6.152], [5.66, 5.573, 4.82], [9.331, 8.165, 9.599], [5.157, 2.854, 3.965], [1.31, 6.564, 0.675], [1.78, 5.858, 8.426], [1.637, 1.281, 2.126], [8.077, 6.662, 1.416], [2.562, 1.626, 5.199]], "Ta": [[5.004, 6.653, 7.943], [7.42, 4.198, 9.421], [5.806, 8.487, 3.183], [9.1, 9.551, 6.429], [6.458, 1.325, 1.451], [3.671, 9.043, 0.28], [7.483, 1.854, 6.374], [8.278, 6.44, 6.49], [0.221, 5.535, 3.713], [2.662, 1.532, 9.893]]}}, "structure_relaxed_by_dft": {"cubic_cell_side_angstrom": 10.334, "positions_angstrom": {"O": [[9.804, 6.123, 5.391], [4.318, 8.69, 2.069], [0.632, 9.67, 6.324], [1.691, 5.386, 9.927], [7.259, 0.656, 10.048], [2.331, 2.431, 1.253], [6.234, 2.926, 10.322], [4.779, 5.33, 6.186], [2.308, 0.025, 1.225], [8.026, 1.968, 1.846], [7.997, 7.833, 0.256], [5.194, 7.059, 4.344], [10.26, 7.108, 10.308], [5.394, 9.653, 4.7], [2.725, 9.968, 9.095], [8.955, 3.034, 9.328], [9.902, 3.731, 3.545], [8.671, 0.622, 5.059], [0.104, 1.192, 2.064], [2.327, 7.72, 0.602], [6.615, 2.383, 4.758], [3.951, 2.664, 4.952], [2.08, 1.207, 3.769], [7.816, 5.248, 0.612], [8.429, 0.642, 7.592], [5.152, 2.074, 2.594], [9.807, 9.733, 9.926], [3.764, 2.316, 8.795], [6.543, 7.233, 7.137], [6.734, 9.961, 2.373], [8.294, 8.271, 5.505], [8.364, 5.29, 7.984], [4.15, 8.497, 6.876], [1.043, 4.728, 7.469], [6.702, 2.92, 7.75], [5.743, 0.475, 7.019], [1.83, 5.166, 4.641], [9.135, 6.428, 2.582], [3.259, 5.658, 7.869], [9.031, 3.017, 6.267], [7.235, 5.542, 5.266], [9.017, 8.124, 7.997], [5.361, 4.472, 3.752], [6.711, 7.133, 2.27], [5.839, 5.366, 8.946], [4.716, 0.478, 0.216], [1.424, 7.395, 8.02], [1.754, 2.502, 6.182], [4.604, 7.881, 9.441], [0.906, 1.792, 9.166], [1.249, 5.913, 2.143], [3.273, 0.287, 5.98]], "Sc": [[5.651, 1.5, 8.849], [9.16, 1.911, 3.453], [9.242, 1.213, 0.055], [2.197, 9.043, 7.367], [0.038, 3.065, 7.76], [2.773, 4.424, 6.122]], "Si": [[4.764, 9.844, 6.156], [5.667, 5.619, 4.862], [9.277, 8.248, 9.661], [5.276, 2.88, 3.966], [1.247, 6.514, 0.675], [1.744, 5.871, 8.384], [1.725, 1.216, 2.18], [8.019, 6.664, 1.431], [2.689, 1.619, 5.221]], "Ta": [[4.999, 6.64, 7.931], [7.37, 4.202, 9.445], [5.75, 8.472, 3.181], [9.144, 9.613, 6.444], [6.376, 1.162, 1.35], [3.631, 8.981, 0.288], [7.573, 1.94, 6.386], [8.305, 6.496, 6.522], [0.167, 5.449, 3.709], [2.585, 1.478, 9.905]]}}, "run_times": ["a learned potential's quench at 7 K/ps in LAMMPS, 4 melts to a run, 4 runs (397 to 403 atoms): 3,892 to 3,955 s each on 4 vCPUs (AMD EPYC).", "a learned potential's quench of 6 small cells in LAMMPS (77 atoms): 203 s on 4 vCPUs (AMD EPYC).", "r²SCAN relaxation, 6 runs (77 atoms): 33 to 168 s each on 16 vCPUs (AMD EPYC, Intel Xeon).", "r²SCAN single point, 6 runs (77 atoms): 6 to 21 s each on 16 vCPUs (AMD EPYC, Intel Xeon).", "HSE06 single point, 6 runs (77 atoms): 34 to 95 s each on 16 vCPUs (AMD EPYC, Intel Xeon)."]}